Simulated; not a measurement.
{"property": "nucleation of a metal on a surface: a small cluster, flat against heaped", "metal": "Nb", "atoms": 6, "substrate": "bare θ-TaN(0001), ending in Ta", "series": ["Nb clusters on bare θ-TaN(0001), ending in Ta, by the number of atoms", "Clusters of 6 atoms on bare θ-TaN(0001), ending in Ta, by the metal", "Clusters of 6 Nb atoms, by the substrate"], "slab": "The slab was cut from the bulk crystal, with 7 atomic layers, and Ta outermost on both sides. The lowest 3 are held at the bulk's places. Its cell has 84 atoms. θ-TaN has the structure of WC, and isn't the usual hexagonal phase, ε. Barrier films are mostly cubic or amorphous.", "method": "Plane-wave PAW DFT, with a dipole correction, a 3×3 k-mesh and 0.15 eV of Gaussian smearing, from which the energies are extrapolated to none. PBEsol (cutoff 510 eV) chose the structures. r²SCAN+rVV10 (510 eV) and RPBE (510 eV) relaxed those again wherever they give a value, with no wider search. All are on r²SCAN+rVV10's lattice. In the DFT code each final energy had a search for lower electronic states with collinear spins, which doesn't try every magnetic order. There is no spin–orbit, zero-point or thermal term, and no vibrations were calculated. The free atom is in each method's lowest state, which needn't be the real atom's.", "search": "The learned potentials PET-MAD-S v1.6.0 and PET-OMat-S v1.0.0 (with D3) and a third one relaxed 510 random, grown and altered starts, and any that split or came within 4.3 Å of its periodic image was dropped. PBEsol at 450 eV on a 2×2 k-mesh shifted off Γ began to relax 18 of their low structures, and went on with 7, of which 2 had the full settings. A potential also chose some of the relaxations' steps, but every structure here ends on DFT's own forces (at most 0.06 eV/Å, or 0.08 in the other relaxed methods).", "definitions": "A cluster is heaped if an atom sits on top of others, or stands over 1.2 Å above one and clearly further from the slab, so an upright one counts. Any other is called flat, and can be tilted, puckered or even three-dimensional. Either may be a saddle. One under which a bond of the slab has parted counts apart, as reacted. Reactions, alloying and defects weren't searched for. But for their difference, the energies are of the lower of flat and heaped, and a positive binding is a gain.", "known_errors": "This method missed our own marks against measurements. In r²SCAN+rVV10, dimers' binding on metals had a median error of 47% (0.09 eV; always guessing the measured median gives 34%), too strong in 6 of 14, with the right sign in 10 of 11 changes over 0.1 eV. Lone atoms' binding, nearly all on metals, had a median error of 26% (0.53 eV; always guessing the measured median gives 15%), too strong in 21 of 26, with the right sign in 48 of 62 changes over 0.1 eV. Whether the flat cluster of six is the lower gave the observed wetting in 50 of 59 pairs, and wrongly said 'wets' in 9 and 'does not wet' in 0, while guessing that metals alone are wetted gets 50. No nitride, silica or passivated face was among these. A search of twice the effort from another seed, on 25 random pairs of this sort, ended over 0.1 eV lower for 8 of 129 structures and as much higher for 1 (by at most 1.2 eV, or 11% of that one's binding against free atoms). It found 6 forms that the first hadn't, and missed 3. With a denser mesh (and a metal one layer thicker) or a wider sheet, the binding per atom of 12 clusters of four against free atoms moved by at most 0.09 eV (2%). Heaped less flat moved by at most 0.11 eV (10% of its mean size), but for one case whose new search missed the lowest heap, by 2.0 eV.", "doubts": ["Some of these results are doubtful; see the notes after them."], "energies_eV": {"heaped less flat, for the whole cluster (positive if flat is lower)": {"PBEsol": 0.35, "r²SCAN+rVV10": 0.37, "RPBE": 0.2}, "binding per atom, against lone adatoms": {"PBEsol": 0.75, "r²SCAN+rVV10": 0.36, "RPBE": 0.52}, "binding of the last atom, against a lone adatom": {"PBEsol": 0.94, "r²SCAN+rVV10": 0.47, "RPBE": 0.61}, "energy per atom over the bulk metal": {"PBEsol": 0.35, "r²SCAN+rVV10": 0.26, "RPBE": 0.27}, "binding per atom, against free atoms": {"PBEsol": 7.35, "r²SCAN+rVV10": 6.5, "RPBE": 6.12}, "binding against two clusters, of 4 and 2 atoms": {"PBEsol": 0.56, "r²SCAN+rVV10": 0.31, "RPBE": 0.21}, "binding against two clusters, of 3 and 3 atoms": {"PBEsol": 0.88, "r²SCAN+rVV10": 0.76, "RPBE": 0.51}}, "agreement_on_the_sign": {"heaped less flat, for the whole cluster (positive if flat is lower)": "all 3 methods agree", "binding per atom, against lone adatoms": "all 3 methods agree"}, "structures_in_PBEsol": {"surface_cell_ang": [[10.15, 0.0], [-5.07, 8.79]], "flat": {"shape": "planar", "raised_atoms": 0, "distances_between_neighbours_ang": [2.38, 2.39, 2.48, 2.53, 2.64, 2.88, 2.91, 3.06, 3.09], "each_atom's_nearest_in_the_slab_ang": ["Ta 2.59, Ta 2.85, Ta 2.92", "Ta 2.81, Ta 2.83, Ta 3.11", "Ta 2.83, Ta 2.86, Ta 3.09", "Ta 2.65, Ta 2.93", "Ta 2.64, Ta 2.95", "Ta 2.57, Ta 2.93"], "heights_over_the_clean_slab's_highest_atom_but_H_ang": [2.16, 2.38, 2.4, 2.35, 2.35, 2.2], "largest_move_of_a_slab_atom_but_H_ang": 0.07, "bader_charge_e": -0.33, "atoms'_Hirshfeld_moments_muB": [0.0, 0.0, 0.0, 0.0, 0.0, 0.0], "moment_of_the_cell_muB": 0.0, "work_function_eV": 3.39, "binding_within_the_cluster_lifted_off_and_frozen_eV": 22.56, "binding_of_that_frozen_cluster_to_the_slab_eV": 21.55, "distance_to_its_periodic_image_ang": 4.5, "atoms_from_its_middle_ang": ["Nb 3.13 -1.16 -0.15", "Nb 2.26 1.04 0.07", "Nb -2.23 -1.05 0.09", "Nb 0.23 -1.29 0.05", "Nb -0.26 1.30 0.04", "Nb -3.13 1.16 -0.10"], "nearest_slab_atoms_ang": ["Ta -3.79 2.19 -2.36", "Ta 3.86 -2.28 -2.36", "Ta -1.28 0.66 -2.31", "Ta 1.32 -0.72 -2.31", "Ta 1.29 2.18 -2.31", "Ta -3.78 -0.76 -2.26", "Ta 3.85 0.74 -2.25", "Ta -1.24 -2.26 -2.30"]}, "heaped": {"shape": "three-dimensional", "raised_atoms": 1, "distances_between_neighbours_ang": [2.41, 2.62, 2.65, 2.69, 2.69, 2.69, 2.71, 2.73, 3.02, 3.07], "each_atom's_nearest_in_the_slab_ang": ["Ta 2.64, Ta 2.73", "Ta 2.74, Ta 2.79", "Ta 2.73, Ta 2.76", "Ta 2.67, Ta 2.73", "Ta 2.55, Ta 2.80", "Ta 3.17"], "heights_over_the_clean_slab's_highest_atom_but_H_ang": [2.23, 2.29, 2.27, 2.26, 2.2, 3.33], "largest_move_of_a_slab_atom_but_H_ang": 0.2, "bader_charge_e": -0.11, "atoms'_Hirshfeld_moments_muB": [0.0, 0.0, 0.0, 0.0, 0.0, 0.0], "moment_of_the_cell_muB": 0.0, "work_function_eV": 3.28, "binding_within_the_cluster_lifted_off_and_frozen_eV": 22.8, "binding_of_that_frozen_cluster_to_the_slab_eV": 20.97, "distance_to_its_periodic_image_ang": 5.2, "atoms_from_its_middle_ang": ["Nb 0.73 -2.41 -0.20", "Nb 2.27 -0.29 -0.14", "Nb 0.95 2.08 -0.16", "Nb -1.69 1.86 -0.17", "Nb -2.06 -1.13 -0.23", "Nb -0.20 -0.10 0.90"], "nearest_slab_atoms_ang": ["Ta -3.04 -1.74 -2.50", "Ta -0.51 -3.17 -2.40", "Ta -3.01 1.17 -2.38", "Ta 2.13 1.23 -2.47", "Ta -0.45 2.67 -2.46", "Ta 2.10 -1.73 -2.47", "Ta -0.37 -0.22 -2.26", "Ta 2.06 4.13 -2.43", "Ta 4.61 -0.28 -2.42"]}}, "lone_adatom": {"binding_against_the_free_atom_eV": {"PBEsol": 6.6, "r²SCAN+rVV10": 6.14, "RPBE": 5.6}, "in_PBEsol": {"each_atom's_nearest_in_the_slab_ang": ["Ta 2.65, Ta 2.66, Ta 2.66"], "heights_over_the_clean_slab's_highest_atom_but_H_ang": [1.99], "largest_move_of_a_slab_atom_but_H_ang": 0.05, "bader_charge_e": -0.03, "atoms'_Hirshfeld_moments_muB": [0.8], "moment_of_the_cell_muB": 0.9, "work_function_eV": 4.26}}, "free_atom's_unpaired_electrons": {"PBEsol": 5.0, "r²SCAN+rVV10": 5.0, "RPBE": 5.0}, "bulk_metal_cohesive_energy_eV": {"PBEsol": 7.7, "r²SCAN+rVV10": 6.76, "RPBE": 6.39}, "clean_slab_in_PBEsol": {"work_function_eV": 5.13}, "other_runs": "Those of the lone adatom, the clean slab and the other references are in this pair's record of two atoms, and each smaller cluster's in its own.", "notes_on_the_results": {"doubts": ["With 6 Nb a learned potential gave a lower structure that came too near its periodic image, such as an endless chain, so a larger cell may hold a lower and longer shape.", "The program questioned the state or energy of the lone adatom in r²SCAN+rVV10 (unconfirmed_state), the flat cluster of 5 in r²SCAN+rVV10 (unconfirmed_state), the flat cluster in r²SCAN+rVV10 (unconfirmed_state), the heaped cluster in r²SCAN+rVV10 (unconfirmed_state), the free atom in PBEsol (fractionally_occupied_shell) and the clean slab in r²SCAN+rVV10 (lower_energy_magnetic_state, unconfirmed_state).", "The clean slab is magnetic in r²SCAN+rVV10, which may be an artefact, and the energies there include whatever of that magnetism the metal quenches."]}, "run_times": ["relaxations with a learned potential, and not DFT, 5 runs (90 atoms): 2 to 25 s each on one shared H100.", "search for a cluster's structures on the learned potential PET-MAD-S v1.6.0 (90 atoms): 664 s on 8 vCPUs (AMD EPYC).", "search for a cluster's structures on the learned potential PET-OMat-S v1.0.0 (90 atoms): 359 s on 8 vCPUs (Intel Xeon).", "PBEsol points of a first look at a cluster, in the DFT code, 10 runs (90 atoms): 76 to 150 s each on 8 vCPUs (AMD EPYC, AMD EPYC 9755, Intel Xeon).", "PBEsol points of a first look at a cluster (first steps chosen on PET-MAD-S v1.6.0, corrected to them), in the DFT code, 5 runs (90 atoms): 107 to 163 s each on 8 vCPUs (AMD EPYC, AMD EPYC 9755).", "PBEsol points of a first look at a cluster (first steps chosen on PET-OMat-S v1.0.0, corrected to them), in the DFT code, 3 runs (90 atoms): 109 to 129 s each on 8 vCPUs (AMD EPYC, AMD EPYC 9755).", "PBEsol points that relax a cluster (first steps chosen on PET-MAD-S v1.6.0, corrected to them), in the DFT code, 2 runs (90 atoms): 188 to 297 s each on 8 vCPUs (AMD EPYC, Intel Xeon).", "PBEsol points that relax a cluster (first steps chosen on PET-OMat-S v1.0.0, corrected to them), in the DFT code (90 atoms): 1,021 s on 8 vCPUs (Intel Xeon).", "PBEsol points that relax a cluster, in the DFT code (90 atoms): 134 s on 8 vCPUs (AMD EPYC).", "PBEsol points that relax a cluster, with the search for lower states, in the DFT code (90 atoms): 647 s on 16 vCPUs (AMD EPYC).", "PBEsol points that relax a cluster, with the search for lower states (first steps chosen on PET-MAD-S v1.6.0, corrected to them), in the DFT code (90 atoms): 711 s on 16 vCPUs (AMD EPYC).", "r²SCAN+rVV10 points that relax a cluster, with the search for lower states, in the DFT code (90 atoms): 3,289 s on 16 vCPUs (AMD EPYC).", "RPBE points that relax a cluster, with the search for lower states, in the DFT code (90 atoms): 841 s on 16 vCPUs (AMD EPYC).", "PBEsol single points of a cluster lifted off its slab, with the search for lower states, in the DFT code, 2 runs (6 atoms): 109 to 268 s each on 8 vCPUs (Intel Xeon).", "r²SCAN+rVV10 points that relax a cluster, with the search for lower states (first steps chosen on PET-MAD-S v1.6.0, corrected to them), in the DFT code (90 atoms): 3,461 s on 16 vCPUs (AMD EPYC).", "RPBE points that relax a cluster, with the search for lower states (first steps chosen on PET-MAD-S v1.6.0, corrected to them), in the DFT code (90 atoms): 842 s on 16 vCPUs (AMD EPYC)."]}